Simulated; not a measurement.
{"series": "Pairs of Ga on a site of Zr with a defect on a site of O in monoclinic ZrO2, at the charge 0", "what_changes": "the partner", "about": "These values are gathered from the members' own records, and the series may have further members that aren't given here. A pair of members is compared in the methods that have both. The methods disagree on it if two put it in opposite orders, each by more than any stated margin, and it's otherwise too close to tell if one is within that margin. Signs are counted likewise. A percentage is null where the mean size is within the margin. Agreement between methods doesn't show that they're right.", "quantities": [{"quantity": "the relaxation volume, in Å³", "methods_and_checks": ["Plane-wave PAW DFT, from supercells' stresses, with each method on its own lattice. Against measurements, and as a share of their mean size, HSE06 missed the volumes of 12 dopants in Si, Ge, GaAs and diamond by 20% on average, the pressure shifts of 16 levels in Si, Ge, GaAs and InP by 19%, and the traceless dipoles of 6 defects in Si and diamond by 26%, with every clear sign right. Most of those levels' shifts are largely the band's own. No other host was checked, and so no oxide or nitride."], "members": [{"member": "Cl on a site of O", "HSE06": 6.6, "DD-r²SCAN": 6.4, "r²SCAN": 6.7}, {"member": "F on a site of O", "HSE06": -1.2, "DD-r²SCAN": -1.0, "r²SCAN": -0.8}], "agreement": {"margin": 0.7, "all methods": {"on_each_member's_sign": {"agree": 2, "disagree": 0}, "on_each_pair's_order": {"agree": 1, "disagree": 0}}, "DD-r²SCAN against HSE06": {"on_each_member's_sign": {"agree": 2, "disagree": 0}, "on_each_pair's_order": {"agree": 1, "disagree": 0}, "mean_difference": 0.0, "mean_absolute_difference_as_percent_of_the_mean_size": 5.1, "mean_absolute_difference_in_changes_between_members_as_percent_of_their_mean_size": 5.1}, "r²SCAN against HSE06": {"on_each_member's_sign": {"agree": 2, "disagree": 0}, "on_each_pair's_order": {"agree": 1, "disagree": 0}, "mean_difference": 0.25, "mean_absolute_difference_as_percent_of_the_mean_size": 6.4, "mean_absolute_difference_in_changes_between_members_as_percent_of_their_mean_size": 3.8}}}]}